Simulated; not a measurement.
{"material": "amorphous Si₇₁Al₂₉ oxynitride with 37% N", "family": "silicate, aluminate and oxynitride glasses", "design": {"Al": 29, "Mg": 0, "Sr": 0, "La": 0, "Y": 0, "Sc": 0, "Ta": 0, "Ti": 0, "nitrogen": 37}, "nominal_atomic_percent": {"Si": 27.68, "Al": 11.3, "O": 38.44, "N": 22.58}, "method": "One small cell of this glass, which a learned potential quenched from the melt. r²SCAN in the DFT code relaxed the atoms without spin, in a cell whose volume the potential had set, and HSE06 was run on the result. A gap lies between a cell's highest filled and lowest empty levels at Γ, so tail and defect states count. The formation energy is from the elements' crystals and O₂ and N₂ molecules, with no correction. The quench is many orders of magnitude faster than any real melt's, and the glass has no hydrogen or pores, so a deposited film may be denser or lighter. This composition may crystallise, unmix or lose nitrogen when it is really melted.", "check_against_measurements": "None of these values has been checked against measurements.", "atoms_in_the_cell": {"Al": 9, "N": 19, "O": 31, "Si": 23}, "shows_crystalline_order": false, "formation_energy_ev_per_atom": -2.159, "r2scan_gap_ev": 4.057, "hse06_gap_ev": 5.029, "relaxation": {"converged": true, "steps": 6, "energy_change_ev": -0.141, "largest_force_left_ev_per_angstrom": 0.048}, "structure_from_the_learned_potential": {"cubic_cell_side_angstrom": 10.008, "positions_angstrom": {"Al": [[3.342, 1.543, 3.571], [1.807, 9.397, 5.695], [5.289, 4.742, 9.097], [6.11, 9.433, 4.233], [7.024, 6.952, 7.969], [7.462, 4.557, 6.427], [0.706, 1.154, 9.124], [9.683, 6.275, 9.826], [0.218, 3.826, 8.057]], "N": [[0.594, 7.106, 8.43], [6.276, 0.431, 2.717], [5.535, 8.364, 0.9], [8.945, 1.482, 3.218], [9.236, 6.898, 3.83], [0.086, 4.044, 3.848], [7.231, 3.343, 2.988], [0.962, 6.312, 5.783], [4.829, 5.199, 2.985], [4.209, 6.641, 5.428], [0.747, 9.161, 2.555], [6.931, 5.689, 5.091], [8.399, 7.49, 6.637], [3.596, 9.983, 2.417], [3.138, 7.256, 1.939], [2.715, 8.125, 6.8], [5.917, 3.742, 0.515], [8.038, 2.865, 5.813], [4.986, 9.454, 5.727]], "O": [[2.846, 3.202, 3.942], [9.507, 2.146, 8.071], [7.822, 7.089, 9.582], [9.842, 4.607, 9.53], [3.033, 8.245, 9.493], [6.592, 5.207, 7.886], [0.029, 0.861, 0.647], [4.845, 1.744, 4.616], [2.341, 8.287, 4.331], [0.133, 9.491, 5.785], [7.774, 8.973, 4.804], [4.053, 3.918, 8.295], [6.986, 5.949, 1.72], [2.195, 4.47, 1.871], [1.699, 3.617, 7.15], [7.969, 0.289, 7.083], [2.643, 0.77, 5.125], [5.201, 1.037, 0.25], [2.11, 5.884, 3.853], [1.2, 9.736, 8.264], [6.857, 2.285, 8.331], [0.174, 6.783, 1.366], [1.459, 1.847, 2.585], [2.08, 2.21, 9.187], [5.514, 7.736, 7.703], [8.131, 8.356, 1.853], [3.78, 1.648, 7.22], [6.189, 7.594, 3.857], [7.607, 1.664, 0.774], [9.154, 5.017, 7.06], [4.61, 6.103, 9.916]], "Si": [[5.133, 9.985, 1.53], [4.483, 8.034, 6.52], [7.417, 1.657, 2.401], [8.656, 9.174, 6.185], [9.866, 6.539, 7.023], [3.174, 5.622, 2.525], [6.338, 2.198, 9.921], [2.514, 6.887, 5.32], [4.079, 7.483, 0.489], [1.56, 3.45, 3.036], [5.438, 6.116, 4.34], [4.197, 0.955, 5.843], [2.471, 8.704, 2.679], [6.252, 4.48, 2.04], [7.023, 7.45, 1.051], [2.913, 2.869, 7.957], [8.058, 1.903, 7.26], [7.759, 7.166, 4.712], [0.211, 0.801, 2.228], [1.866, 8.267, 8.363], [8.603, 3.005, 4.093], [0.395, 5.687, 4.284], [9.599, 7.851, 2.397]]}}, "structure_relaxed_by_dft": {"cubic_cell_side_angstrom": 10.008, "positions_angstrom": {"Al": [[3.342, 1.547, 3.586], [1.798, 9.4, 5.69], [5.263, 4.734, 9.103], [6.068, 9.451, 4.236], [7.019, 6.957, 7.991], [7.47, 4.564, 6.453], [0.717, 1.143, 9.135], [9.744, 6.225, 9.849], [0.263, 3.816, 8.086]], "N": [[0.626, 7.067, 8.44], [6.288, 0.437, 2.713], [5.524, 8.363, 0.91], [8.94, 1.486, 3.208], [9.23, 6.897, 3.812], [0.091, 4.048, 3.824], [7.239, 3.348, 2.975], [0.959, 6.306, 5.778], [4.824, 5.208, 2.983], [4.216, 6.641, 5.439], [0.751, 9.172, 2.547], [6.933, 5.679, 5.089], [8.404, 7.476, 6.66], [3.609, 9.99, 2.425], [3.123, 7.257, 1.92], [2.713, 8.129, 6.796], [5.906, 3.74, 0.516], [8.033, 2.879, 5.82], [4.965, 9.454, 5.729]], "O": [[2.855, 3.209, 3.93], [9.517, 2.142, 8.073], [7.808, 7.099, 9.593], [9.853, 4.559, 9.571], [3.033, 8.251, 9.488], [6.581, 5.214, 7.888], [0.005, 0.83, 0.643], [4.84, 1.742, 4.615], [2.338, 8.288, 4.329], [0.12, 9.467, 5.757], [7.752, 8.966, 4.825], [4.067, 3.888, 8.271], [6.999, 5.956, 1.726], [2.187, 4.489, 1.862], [1.713, 3.629, 7.13], [7.97, 0.284, 7.083], [2.628, 0.78, 5.125], [5.206, 1.045, 0.251], [2.117, 5.889, 3.858], [1.202, 9.725, 8.265], [6.856, 2.28, 8.326], [0.199, 6.802, 1.372], [1.451, 1.869, 2.542], [2.046, 2.242, 9.183], [5.518, 7.738, 7.705], [8.132, 8.367, 1.848], [3.748, 1.603, 7.24], [6.195, 7.588, 3.865], [7.615, 1.7, 0.782], [9.163, 5.023, 7.092], [4.578, 6.094, 9.92]], "Si": [[5.146, 9.99, 1.526], [4.484, 8.033, 6.523], [7.418, 1.666, 2.392], [8.655, 9.153, 6.194], [9.876, 6.533, 7.037], [3.173, 5.632, 2.517], [6.35, 2.199, 9.924], [2.515, 6.89, 5.33], [4.08, 7.486, 0.474], [1.572, 3.45, 3.021], [5.43, 6.112, 4.337], [4.18, 0.961, 5.842], [2.472, 8.708, 2.669], [6.256, 4.488, 2.03], [7.019, 7.456, 1.05], [2.902, 2.864, 7.947], [8.076, 1.901, 7.267], [7.747, 7.168, 4.704], [0.215, 0.81, 2.218], [1.864, 8.258, 8.36], [8.608, 3.016, 4.081], [0.407, 5.694, 4.264], [9.596, 7.867, 2.389]]}}, "run_times": ["a learned potential's quench at 7 K/ps in LAMMPS, 4 melts to a run, 4 runs (400 to 403 atoms): 3,351 to 3,750 s each on 4 vCPUs (Intel Xeon).", "a learned potential's quench of 6 small cells in LAMMPS (82 atoms): 225 s on 4 vCPUs (AMD EPYC).", "r²SCAN relaxation, 6 runs (77 to 82 atoms): 11 to 77 s each on 16 vCPUs (AMD EPYC, Intel Xeon).", "r²SCAN single point, 6 runs (77 to 82 atoms): 6 to 16 s each on 16 vCPUs (AMD EPYC, Intel Xeon).", "HSE06 single point, 6 runs (77 to 82 atoms): 12 to 22 s each on 16 vCPUs (AMD EPYC, Intel Xeon)."]}